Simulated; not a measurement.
{"material": "I-42m Cu₂CdSiTe₄(001) on Pa-3 ZnSe₂(100)", "family": "junctions of semiconductors and insulators", "design": {"substrate": "ZnSe2", "film": "Cu2CdSiTe4", "fit": 1}, "method": "One abrupt interface between two stoichiometric slabs in vacuum, at 0 K, with the film strained to the substrate. Indices are on the axes of each space group's standard setting. Each crystal was relaxed beforehand in r²SCAN+rVV10 in VASP. The learned potential PET-MAD ranked its faces and endings, and with D3 chose the arrangement, and but for magnetic metals and some other magnets set the film's thinning and inner displacements and each slab's far face, which DFT holds as they are. r²SCAN+rVV10 in our DFT code (PAW, 480 eV, dipole correction) relaxed up to 6 Å on each side of the interface, and the same atoms of each slab alone, for up to three pairs of endings. The values are those of the pair with the highest work of separation less the cost of its two cuts, which is the potential's less what the bare slabs gain in DFT. Band edges are those of the unstrained bulk crystals in HSE06, plus any spin–orbit shift from r²SCAN in VASP, lined up by the atoms' potentials in each slab's middle, and followed to the interface along any field there.", "check_against_measurements": {"summary": "The valence offsets were compared with published measurements on 103 pairs, whatever face was measured, and the conduction offsets on 40, many of them derived from measured gaps. They were 0.91 and 0.93 eV off (root mean square). Half of the valence offsets were within 0.38 eV, but 19 missed by over 1 eV, and the worst by 3.9 eV. Sorted afterwards, those with a face that is said to be made neutral by a partly filled plane, or with a warning of a field, did no better than predicting no change, and those with a gap of over 6 eV were about 1.2 eV off. The work and the dipole are unchecked. About a fifth of the library was added after this comparison: most of its magnets, ordered alloys and semimetals, every crystal of over 24 atoms, and those with Pr, Nd or a noble gas.", "properties": {"valence offset": {"bar": "missed, with a mean error in a change of 0.92 eV, against a bar of 0.35 and 1.76 for predicting no change", "least_change_taken_as_resolved": "0.95 eV"}, "conduction offset": {"bar": "missed, with a mean error in a change of 0.70 eV, against a bar of 0.35 and 1.42 for predicting no change", "least_change_taken_as_resolved": "0.95 eV"}}}, "warnings": ["Nothing tests how far the two crystals would react in time, or whether this interface could be grown. Other faces, endings or oxygen contents can give very different values."], "caution": "Some of these results are doubtful; see the notes after them.", "substrate": {"formula": "ZnSe2", "space_group": "Pa-3", "lattice_lengths_A": [6.28, 6.28, 6.28], "face": "(100)", "cells_in_the_ending": 1, "outer_planes_before_relaxing": "Se₂, Zn₂ at 0.7 Å, Se₂ at 1.4 Å", "on_the_relaxed_bare_face": "each element's outermost atom lies at a depth of 0.0 Å for Se and 1.0 Å for Zn", "hse06_gap_eV": 1.65, "r2scan_rvv10_gap_without_spin_orbit_coupling_eV": 1.12, "spin_orbit_coupling_included": true, "bare_ionisation_energy_eV": 5.35, "bare_electron_affinity_eV": 3.7}, "film": {"formula": "Cu2CdSiTe4", "space_group": "I-42m", "lattice_lengths_A": [6.119, 6.119, 11.788], "face": "(001)", "cells_in_the_ending": 1, "outer_planes_before_relaxing": "Cu, Te₂ at 1.4 Å, CdSi at 2.9 Å (the cut goes through a plane of Cu₂, and leaves it partly filled, with Cu)", "on_the_relaxed_bare_face": "each element's outermost atom lies at a depth of 0.0 Å for Cu, 0.0 Å for Te, 1.5 Å for Cd and 1.6 Å for Si", "note": "The lattice lengths are the unstrained crystal's, and the bare levels the strained film's.", "hse06_gap_eV": 1.14, "r2scan_rvv10_gap_without_spin_orbit_coupling_eV": 0.75, "spin_orbit_coupling_included": true, "bare_ionisation_energy_eV": 4.9, "bare_electron_affinity_eV": 3.76}, "fit": "1 cell of Cu₂CdSiTe₄(001) on 1 of ZnSe₂(100), with [010] along [010], in 39.4 Å² and 80 atoms; the film is strained by +2.6% and +2.6% in the plane and −3.6% along its normal", "values": {"valence_offset_eV": 0.33, "conduction_offset_eV": -0.19, "work_of_separation_J_per_m2": 0.58, "shortest_distance_across_A": 2.41, "interface_dipole_eV": -0.13, "alignment": "straddling (type I), with the lower conduction edge in Cu₂CdSiTe₄ and the higher valence edge in Cu₂CdSiTe₄"}, "standard_errors": {}, "definitions": {"valence_offset_eV": "The film's valence edge less the substrate's.", "conduction_offset_eV": "The film's conduction edge less the substrate's.", "work_of_separation_J_per_m2": "The energy to part the interface into two relaxed slabs, with the film still strained.", "shortest_distance_across_A": "The shortest distance between an atom of the substrate and one of the film.", "interface_dipole_eV": "How far joining raises the film's levels against the substrate's, from where a common vacuum level puts them."}, "search": ["the learned potential PET-MAD, with D3's dispersion, relaxed 32 placings, and has a work of separation of 0.54 J/m² for this one", "ZnSe₂ ends, before relaxing and in one cell of its face, in Se₂, Zn₂ at 0.7 Å, Se₂ at 1.4 Å", "Cu₂CdSiTe₄ ends, before relaxing and in one cell of its face, in Cu, Te₂ at 1.4 Å, CdSi at 2.9 Å (the cut goes through a plane of Cu₂, and leaves it partly filled, with Cu)"], "other_endings": [], "bonding": "shortest distance across 2.41 Å (Cu–Se, the film's atom first); contacts within 1.17 times their covalent radii and 0.7 Å of both atoms' shortest: Cu–Se 5.1 per nm² at 2.41–2.78 Å", "structure": {"cell_A": [[6.28, 0.0, 0.0], [0.0, 6.28, 0.0], [0.0, 0.0, 60.48]], "symbols": "Se Se Zn Zn Se Se Se Se Zn Zn Se Se Se Se Zn Zn Se Se Se Se Zn Zn Se Se Se Se Zn Zn Se Se Se Se Zn Zn Se Se Se Se Zn Zn Se Se Se Se Zn Zn Se Se Cu Te Te Cd Si Te Te Cu Cu Te Te Cd Si Te Te Cu Cu Te Te Cd Si Te Te Cu Cu Te Te Cd Si Te Te Cu", "substrate_atoms": 48, "positions_from_the_learned_potential_A": [[3.84, 3.96, 7.26], [5.58, 0.82, 7.26], [6.07, 3.19, 8.23], [3.36, 0.04, 8.22], [2.44, 2.52, 8.54], [0.7, 5.67, 8.55], [3.85, 5.58, 10.54], [5.58, 2.44, 10.54], [0.07, 6.25, 11.05], [3.08, 3.11, 11.05], [2.45, 0.69, 11.84], [0.69, 3.83, 11.84], [3.82, 3.82, 13.59], [5.6, 0.68, 13.59], [0.0, 3.14, 14.28], [3.14, 0.0, 14.28], [2.46, 2.46, 14.96], [0.68, 5.6, 14.96], [3.82, 5.6, 16.73], [5.6, 2.46, 16.73], [0.0, 0.0, 17.42], [3.14, 3.14, 17.42], [2.46, 0.68, 18.1], [0.68, 3.82, 18.1], [3.82, 3.82, 19.87], [5.6, 0.68, 19.87], [0.0, 3.14, 20.56], [3.14, 0.0, 20.56], [2.46, 2.46, 21.24], [0.68, 5.6, 21.24], [3.82, 5.6, 23.01], [5.6, 2.46, 23.01], [0.0, 0.0, 23.7], [3.14, 3.14, 23.7], [2.46, 0.68, 24.38], [0.68, 3.82, 24.38], [3.82, 3.83, 26.14], [5.59, 0.69, 26.13], [6.23, 3.13, 26.85], [3.19, 6.26, 26.89], [2.43, 2.45, 27.45], [0.69, 5.6, 27.46], [3.85, 5.65, 29.37], [5.54, 2.54, 29.36], [0.13, 0.14, 29.76], [2.99, 3.16, 29.79], [2.43, 0.74, 30.74], [0.68, 3.96, 30.64], [4.75, 5.46, 53.19], [0.36, 3.94, 53.22], [2.88, 0.73, 53.22], [4.75, 2.34, 51.71], [1.62, 5.48, 51.64], [3.07, 4.04, 50.1], [0.17, 0.63, 50.1], [1.62, 2.34, 48.81], [4.76, 5.48, 48.82], [3.32, 0.9, 47.52], [6.19, 3.76, 47.52], [1.61, 5.48, 45.98], [4.75, 2.34, 45.97], [6.19, 0.91, 44.42], [3.32, 3.78, 44.42], [4.76, 5.48, 43.13], [1.62, 2.34, 43.13], [0.18, 4.04, 41.83], [3.05, 0.62, 41.84], [4.75, 2.34, 40.29], [1.61, 5.48, 40.29], [3.05, 4.05, 38.74], [0.18, 0.64, 38.74], [1.62, 2.34, 37.45], [4.76, 5.48, 37.45], [3.3, 0.9, 36.16], [6.2, 3.76, 36.17], [1.6, 5.47, 34.56], [4.74, 2.33, 34.63], [6.08, 0.85, 33.07], [3.54, 3.93, 33.08], [1.45, 2.67, 32.56]], "relaxed_positions_A": [[3.84, 3.96, 7.26], [5.58, 0.82, 7.26], [6.07, 3.19, 8.23], [3.36, 0.04, 8.22], [2.44, 2.52, 8.54], [0.7, 5.67, 8.55], [3.85, 5.58, 10.54], [5.58, 2.44, 10.54], [0.07, 6.25, 11.05], [3.08, 3.11, 11.05], [2.45, 0.69, 11.84], [0.69, 3.83, 11.84], [3.82, 3.82, 13.59], [5.6, 0.68, 13.59], [0.0, 3.14, 14.28], [3.14, 0.0, 14.28], [2.46, 2.46, 14.96], [0.68, 5.6, 14.96], [3.82, 5.6, 16.73], [5.6, 2.46, 16.73], [0.0, 0.0, 17.42], [3.14, 3.14, 17.42], [2.46, 0.68, 18.1], [0.68, 3.82, 18.1], [3.82, 3.82, 19.87], [5.6, 0.68, 19.87], [0.0, 3.14, 20.56], [3.14, 0.0, 20.56], [2.46, 2.46, 21.24], [0.68, 5.6, 21.24], [3.82, 5.6, 23.01], [5.6, 2.46, 23.01], [0.0, 0.0, 23.7], [3.14, 3.14, 23.7], [2.46, 0.68, 24.38], [0.68, 3.82, 24.38], [3.81, 3.83, 26.14], [5.58, 0.69, 26.13], [6.22, 3.13, 26.86], [3.19, 6.26, 26.92], [2.42, 2.45, 27.46], [0.7, 5.61, 27.47], [3.84, 5.63, 29.38], [5.53, 2.52, 29.35], [0.15, 0.16, 29.78], [2.97, 3.18, 29.81], [2.44, 0.76, 30.76], [0.64, 3.97, 30.65], [4.77, 5.47, 53.22], [0.37, 3.94, 53.25], [2.89, 0.73, 53.25], [4.77, 2.34, 51.74], [1.63, 5.48, 51.66], [3.08, 4.05, 50.12], [0.18, 0.64, 50.13], [1.64, 2.34, 48.84], [4.77, 5.48, 48.84], [3.34, 0.9, 47.54], [6.2, 3.77, 47.55], [1.62, 5.48, 46.0], [4.77, 2.34, 46.0], [6.2, 0.91, 44.45], [3.34, 3.78, 44.45], [4.78, 5.48, 43.15], [1.63, 2.34, 43.16], [0.2, 4.04, 41.86], [3.06, 0.63, 41.87], [4.76, 2.34, 40.32], [1.63, 5.48, 40.31], [3.06, 4.05, 38.76], [0.2, 0.64, 38.77], [1.64, 2.34, 37.47], [4.77, 5.48, 37.48], [3.31, 0.89, 36.17], [6.21, 3.77, 36.18], [1.62, 5.47, 34.58], [4.76, 2.33, 34.64], [6.12, 0.85, 33.08], [3.55, 3.94, 33.09], [1.46, 2.68, 32.52]], "largest_force_eV_per_A": 0.026}, "notes_on_the_results": {"known_limit": "Our DFT code often warns that a k-mesh, which is shifted off Γ, lacks the crystal's symmetry. For 107 bulk crystals with that warning, the HSE06 gaps were within 0.1 eV of VASP's. Its effect on the slabs is untested. ", "warnings": ["Cu₂CdSiTe₄'s bare levels, and so the dipole, are those of its partly filled plane, and may be far from a real surface's. So may the line-up, where the crystals hardly bond.", "Alone, the slab of Cu₂CdSiTe₄ has rearranged, moving an atom of Cu by 1.2 Å. Its bare levels are that slab's, and the work is measured against it."]}, "run_times": ["structure search with the learned potential PET-MAD and D3 (80 atoms): 227 s on 16 vCPUs (AMD EPYC).", "r²SCAN+rVV10 potentials and edges of a bulk crystal in our DFT code, 2 runs (8 to 12 atoms): 4 to 8 s each on 16 vCPUs (AMD EPYC).", "HSE06 band edges of a bulk crystal in our DFT code, 2 runs (8 to 12 atoms): 15 to 35 s each on 16 vCPUs (AMD EPYC, Intel Xeon).", "r²SCAN+rVV10 relaxation of a slab in our DFT code, 3 runs (32 to 80 atoms): 59 to 283 s each on 16 vCPUs (AMD EPYC).", "r²SCAN+rVV10 single point of a slab in our DFT code, 3 runs (32 to 80 atoms): 27 to 118 s each on 16 vCPUs (AMD EPYC)."]}